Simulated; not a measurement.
{"property": "how strain changes a point defect's energies", "host": "4H-SiC", "formula": "SiC", "defect": "P on a site of C paired with an interstitial N", "symbol": "P_C–N_i", "method": "Plane-wave PAW DFT, in a supercell of 400 sites with one k-point at Γ, Gaussian smearing of 0.01 eV and no symmetry, at 0 K and without vibrations, dispersion or spin–orbit coupling. Each charge starts from its own lowest site, structure and spin, which a search of many sites, rebonded shapes and random moves had found in r²SCAN and HSE06, without strain and with an older build. At the charges 0, +1 and +2 the start is instead a lower state that another HSE06 run had found. HSE06 relaxed the atoms to 0.005 eV/Å without strain, and to 0.01 at each strain of the series. DD-r²SCAN and r²SCAN each moved the atoms again, without strain. Each method has its own lattice and elastic constants, and its cutoff's middle is 510 eV in HSE06, 570 eV in DD-r²SCAN and 570 eV in r²SCAN. DD-r²SCAN is a dielectric-dependent global hybrid on r²SCAN, whose 15.1% of exact exchange is the inverse of r²SCAN's optical permittivity. G₀W₀ gives only the slope of the host's gap, on r²SCAN's orbitals and lattice and among 6×6×2 k-points. Each relaxed cell was searched for lower electronic states, with an open shell's net spin held. A strained one starts from the unstrained structure and magnetic order, so another form may come lower under strain. Dipoles come from the stress less the perfect supercell's, averaged over the defect's own symmetry. Charged formation energies have Kumagai and Oba's correction, with r²SCAN's static permittivity and its slope in the strain. Their dipoles take the band edge's own slope, in place of the program's estimated offset.", "known_error": "Against measurements, and as a share of their mean size, HSE06 missed the volumes of 12 dopants in Si, Ge, GaAs and diamond by 20% on average, the pressure shifts of 16 levels in Si, Ge, GaAs and InP by 19%, and the traceless dipoles of 6 defects in Si and diamond by 26%, with every clear sign right. Most of those levels' shifts are largely the band's own. No other host was checked, and so no oxide or nitride.", "definitions": "Strain and stress are positive in tension. The conventional cell's a lies along x and its b in the plane of x and y, and tensors are listed as xx, yy, zz, yz, xz and xy. The elastic dipole is minus the formation energy's slope in the strain, with the atoms' chemical potentials fixed. The relaxation volume is that energy's slope in the pressure, where 1 Å³ is 6.24 meV/GPa. It's the crystal's change of volume at a fixed number of sites. An atom's listed neighbours are only its nearest, and may leave out bonds that are over about a tenth longer. A charged defect's values depend on where its electrons go, and have the Fermi level tied to the valence band's top unless they name the conduction band. Where a strain splits either edge, dipoles and slopes take its mean, while the series takes the highest valence state and the lowest conduction one. Under biaxial strain the crystal is a film on the named plane with a free face, and under uniaxial stress a bar along the named direction with free sides, both by linear elasticity. Slopes are for the printed orientation under each equivalent plane or direction. The series takes at each sign the one that lowers the energy most, as if the defect could turn. Each charge is oriented and turned by itself, so the difference of two charges' printed slopes needn't be a level's. The values hold only for the printed form and its copies under the host's symmetry. Any form on an unlike site or along an unlike bond (basal instead of along c, or the reverse) wasn't strained, though it can lie close in energy and have slopes of the other sign.", "notes": ["At the charge +2 the two parts aren't bonded to each other, but lie on opposite sides of one Si.", "At the charge +1 the two parts aren't bonded to each other, but lie on opposite sides of one Si.", "At the charge 0 the two parts aren't bonded to each other, but lie on opposite sides of one Si."], "host_crystal": {"space_group": "P6_3mc", "a_b_c_Å": {"HSE06": [3.073, 3.073, 10.056], "DD-r²SCAN": [3.069, 3.069, 10.048], "r²SCAN": [3.078, 3.078, 10.077]}, "volume_per_atom_Å3": {"HSE06": 10.28, "DD-r²SCAN": 10.25, "r²SCAN": 10.33}, "bulk_modulus_GPa": {"HSE06": 232, "DD-r²SCAN": 235, "r²SCAN": 227}, "elastic_constants_in_HSE06_GPa": {"C11": 528, "C12": 115, "C13": 57, "C33": 577, "C44": 171, "C66": 207}, "band_gap_eV": {"HSE06": 3.15, "DD-r²SCAN": 3.51, "r²SCAN": 2.61}, "gap_under_pressure_meV_per_GPa": {"HSE06": 2.3, "DD-r²SCAN": 3.0, "r²SCAN": 2.3, "G₀W₀": 4.4}, "dipole_to_add_per_unit_charge_for_the_conduction_band_in_HSE06_eV": [-2.6, -2.6, 6.8, 0.0, 0.0, 0.0]}, "states": [{"charge": 2, "net_spin_μB": 0, "structure_in_HSE06": {"point_group_within_0.1_Å": "m", "in_words": "One N has 1 C at 1.32 Å and 3 Si at 1.85 to 1.99 Å, and lies 0.81 Å from a site of C, which in the perfect crystal has 4 neighbours at a mean 1.88 Å. One P has 4 Si at 2.16 to 2.25 Å, and lies 0.15 Å from a site of C, which in the perfect crystal has 4 neighbours at a mean 1.88 Å. One C has 1 N at 1.32 Å and 2 Si at 1.85 to 1.86 Å, and lies 0.56 Å from a site of C, which in the perfect crystal has 4 neighbours at a mean 1.88 Å. The host's other largest moves are Si by 0.51 Å, Si by 0.35 Å, Si by 0.30 Å and Si by 0.30 Å.", "nearest_atoms_Å": ["C 0.00 0.46 -2.04", "N 0.00 -0.44 -1.08", "P 0.00 -0.02 3.12", "Si 1.72 -1.12 -1.04", "Si -1.72 -1.12 -1.04", "Si 0.00 2.11 -1.19", "Si 0.00 0.04 -3.86", "Si 0.00 -0.05 0.87", "Si 1.72 0.97 3.96", "Si -1.72 0.97 3.96", "Si 0.00 -2.01 3.97"]}, "Bader_charges_and_volumes_in_HSE06": "N -2.02 e and 11.2 Å³; P -2.07 e and 21.4 Å³; C -0.59 e and 10.4 Å³; the perfect host's C -2.87 e and 16.3 Å³; the perfect host's Si +2.87 e and 4.3 Å³", "elastic_dipole_eV": {"HSE06": [27.7, 43.3, 20.3, -4.4, 0.0, 0.0], "DD-r²SCAN": [27.9, 44.0, 20.6, -4.7, 0.0, 0.0], "r²SCAN": [27.6, 43.4, 20.0, -4.5, 0.0, 0.0]}, "relaxation_volume_Å3": {"HSE06": 20.9, "DD-r²SCAN": 21.0, "r²SCAN": 21.4}, "relaxation_volume_with_the_Fermi_level_at_the_conduction_band_Å3": {"HSE06": 21.7, "DD-r²SCAN": 21.9, "r²SCAN": 22.1}, "slopes_of_the_formation_energy": {"meV_per_%_of_biaxial_strain": {"(0 0 1)": {"HSE06": -669, "DD-r²SCAN": -681, "r²SCAN": -675}}, "meV_per_%_of_strain_under_uniaxial_stress": {"[1 0 0]": {"HSE06": -170, "DD-r²SCAN": -175, "r²SCAN": -175}, "[1 1 0], [0 1 0]": {"HSE06": -312, "DD-r²SCAN": -320, "r²SCAN": -317}}}}, {"charge": 1, "net_spin_μB": 1, "structure_in_HSE06": {"point_group_within_0.04_Å": "m", "in_words": "One N lies between the sites, with 1 C at 1.40 Å, 2 Si at 1.77 Å and 1 Si at 1.95 Å. One P has 4 Si at 2.15 to 2.26 Å, and lies 0.16 Å from a site of C, which in the perfect crystal has 4 neighbours at a mean 1.88 Å. One C has 1 N at 1.40 Å and 2 Si at 1.81 Å, and lies 0.55 Å from a site of C, which in the perfect crystal has 4 neighbours at a mean 1.88 Å. The host's other largest moves are Si by 0.54 Å and Si by 0.31 Å. The largest moments, in μB, are 0.51 on C and 0.10 on N.", "nearest_atoms_Å": ["C 0.00 0.48 -2.06", "N 0.00 -0.49 -1.05", "P 0.00 0.01 3.11", "Si 1.68 -1.08 -1.03", "Si -1.68 -1.08 -1.03", "Si 0.00 2.09 -1.22", "Si 0.00 0.09 -3.82", "Si 0.00 -0.04 0.85", "Si 1.71 1.00 3.96", "Si -1.71 1.00 3.96", "Si 0.00 -1.98 3.96"]}, "Bader_charges_and_volumes_in_HSE06": "N -2.09 e and 11.0 Å³; P -2.06 e and 21.4 Å³; C -1.10 e and 11.4 Å³", "elastic_dipole_eV": {"HSE06": [25.0, 42.4, 25.7, -5.9, 0.0, 0.0], "DD-r²SCAN": [25.4, 43.2, 26.0, -6.2, 0.0, 0.0], "r²SCAN": [25.1, 42.5, 25.3, -6.0, 0.0, 0.0]}, "relaxation_volume_Å3": {"HSE06": 21.4, "DD-r²SCAN": 21.5, "r²SCAN": 21.8}, "relaxation_volume_with_the_Fermi_level_at_the_conduction_band_Å3": {"HSE06": 21.7, "DD-r²SCAN": 21.9, "r²SCAN": 22.2}, "slopes_of_the_formation_energy": {"meV_per_%_of_biaxial_strain": {"(0 0 1)": {"HSE06": -623, "DD-r²SCAN": -638, "r²SCAN": -630}}, "meV_per_%_of_strain_under_uniaxial_stress": {"[1 0 0]": {"HSE06": -141, "DD-r²SCAN": -148, "r²SCAN": -148}, "[1 1 0], [0 1 0]": {"HSE06": -299, "DD-r²SCAN": -308, "r²SCAN": -304}}}}, {"charge": 0, "net_spin_μB": 0, "structure_in_HSE06": {"point_group_within_0.1_Å": "m", "in_words": "One N lies between the sites, with 1 C at 1.41 Å and 2 Si at 1.63 to 1.77 Å. One P has 4 Si at 2.15 to 2.31 Å, and lies 0.19 Å from a site of C, which in the perfect crystal has 4 neighbours at a mean 1.88 Å. One C has 1 N at 1.41 Å and 3 Si at 1.83 to 1.85 Å, and lies 0.48 Å from a site of C, which in the perfect crystal has 4 neighbours at a mean 1.88 Å. The host's other largest moves are Si by 0.62 Å, Si by 0.45 Å and C by 0.30 Å.", "nearest_atoms_Å": ["C 0.43 0.25 -1.99", "N -0.45 -0.26 -1.02", "P 0.02 0.01 3.00", "Si -1.86 -1.07 -1.06", "Si -0.08 -0.05 0.70", "Si 0.10 0.06 -3.78", "Si 0.16 1.94 -1.29", "Si 1.76 -0.83 -1.29", "Si 1.73 1.00 3.87", "Si -1.68 1.00 3.88", "Si 0.03 -1.96 3.88", "C -1.74 -1.00 0.81"]}, "Bader_charges_and_volumes_in_HSE06": "N -2.01 e and 11.0 Å³; P -2.04 e and 21.5 Å³; C -1.72 e and 12.2 Å³", "elastic_dipole_eV": {"HSE06": [42.7, 29.2, 22.4, -4.1, -7.1, 11.7], "DD-r²SCAN": [43.6, 29.8, 22.6, -4.3, -7.4, 12.0], "r²SCAN": [42.8, 29.2, 22.0, -4.2, -7.3, 11.8]}, "relaxation_volume_Å3": {"HSE06": 21.6, "DD-r²SCAN": 21.8, "r²SCAN": 22.1}, "slopes_of_the_formation_energy": {"meV_per_%_of_biaxial_strain": {"(0 0 1)": {"HSE06": -674, "DD-r²SCAN": -693, "r²SCAN": -681}}, "meV_per_%_of_strain_under_uniaxial_stress": {"[1 0 0], [1 1 0]": {"HSE06": -348, "DD-r²SCAN": -360, "r²SCAN": -355}, "[0 1 0]": {"HSE06": -104, "DD-r²SCAN": -110, "r²SCAN": -109}}}}], "levels": [{"transition": "(+2/+1)", "above_the_valence_band_eV": {"HSE06": 0.61, "DD-r²SCAN": 0.63, "r²SCAN": 0.22}, "growth_of_its_distance_from_the_valence_band_meV_per_GPa": {"HSE06": 3, "DD-r²SCAN": 3, "r²SCAN": 3}, "growth_of_its_distance_from_the_conduction_band_meV_per_GPa": {"HSE06": 0, "DD-r²SCAN": 0, "r²SCAN": 0}}, {"transition": "(+1/0)", "above_the_valence_band_eV": {"HSE06": 0.92, "DD-r²SCAN": 1.15, "r²SCAN": 0.61}, "growth_of_its_distance_from_the_valence_band_meV_per_GPa": {"HSE06": 2, "DD-r²SCAN": 2, "r²SCAN": 2}, "growth_of_its_distance_from_the_conduction_band_meV_per_GPa": {"HSE06": 1, "DD-r²SCAN": 1, "r²SCAN": 1}}], "agreement_of_the_methods": "Each of the defect's volumes and slopes has 3 methods. Of the 14 that aren't close to zero, they agree on every sign, and their range is a median 2% of the largest size. They agree on the order of the charges' volumes.", "series_in_HSE06": {"hydrostatic_pressure": {"volume_change_%": [-1.5, 0.0, 1.5], "pressure_GPa": [3.6, 0.0, -3.38], "band_gap_eV": [3.153, 3.146, 3.138], "charge_+2": {"change_in_formation_energy_meV": [462, 0, -447], "the_same_at_the_conduction_band_meV": [476, 0, -463], "mean_distance_from_N_to_its_1_nearest_C_Å": [1.322, 1.323, 1.325], "mean_distance_from_P_to_its_4_nearest_Si_Å": [2.17, 2.18, 2.19]}, "charge_+1": {"change_in_formation_energy_meV": [472, 0, -457], "the_same_at_the_conduction_band_meV": [479, 0, -465], "mean_distance_from_N_to_its_1_nearest_C_Å": [1.393, 1.396, 1.399], "mean_distance_from_P_to_its_4_nearest_Si_Å": [2.173, 2.183, 2.193]}, "charge_0": {"change_in_formation_energy_meV": [478, 0, -464], "mean_distance_from_N_to_its_1_nearest_C_Å": [1.404, 1.407, 1.41], "mean_distance_from_P_to_its_4_nearest_Si_Å": [2.182, 2.193, 2.204]}, "(+2/+1)_above_the_valence_band_eV": [0.617, 0.606, 0.596], "(+1/0)_above_the_valence_band_eV": [0.928, 0.923, 0.916]}, "biaxial_strain_on_(0 0 1)": {"strain_%": [-2.0, -1.0, 0.0, 1.0, 2.0], "stress_GPa": [-13.7, -6.58, 0.0, 6.06, 11.62], "volume_change_per_unit_strain": 1.8, "band_gap_eV": [2.986, 3.073, 3.146, 3.145, 3.042], "rise_of_the_valence_top_beyond_its_mean_slope_meV": [13, 3, 0, 64, 161], "charge_+2": {"change_in_formation_energy_meV": [1390, 682, 0, -536, -990], "the_same_at_the_conduction_band_meV": [1070, 536, 0, -538, -1198], "mean_distance_from_N_to_its_1_nearest_C_Å": [1.323, 1.323, 1.323, 1.324, 1.324], "mean_distance_from_P_to_its_4_nearest_Si_Å": [2.157, 2.169, 2.18, 2.191, 2.202]}, "charge_+1": {"change_in_formation_energy_meV": [1287, 634, 0, -553, -1056], "the_same_at_the_conduction_band_meV": [1127, 560, 0, -554, -1160], "mean_distance_from_N_to_its_1_nearest_C_Å": [1.391, 1.394, 1.396, 1.398, 1.4], "mean_distance_from_P_to_its_4_nearest_Si_Å": [2.162, 2.172, 2.183, 2.194, 2.205]}, "charge_0": {"change_in_formation_energy_meV": [1371, 680, 0, -668, -1321], "mean_distance_from_N_to_its_1_nearest_C_Å": [1.406, 1.406, 1.407, 1.408, 1.408], "mean_distance_from_P_to_its_4_nearest_Si_Å": [2.173, 2.183, 2.193, 2.204, 2.214]}, "(+2/+1)_above_the_valence_band_eV": [0.503, 0.558, 0.606, 0.59, 0.541], "(+1/0)_above_the_valence_band_eV": [1.007, 0.97, 0.923, 0.808, 0.658]}, "uniaxial_stress_along_[1 0 0]_unless_another_is_named": {"strain_%": [-1.0, 0.0, 1.0], "stress_GPa": [-5.12, 0.0, 4.87], "volume_change_per_unit_strain": 0.71, "band_gap_eV": [3.04, 3.146, 3.069], "rise_of_the_valence_top_beyond_its_mean_slope_meV": [55, 0, 50], "charge_+2": {"direction": ["[1 0 0]", null, "[1 1 0]"], "change_in_formation_energy_meV": [276, 0, -221], "the_same_at_the_conduction_band_meV": [63, 0, -375], "mean_distance_from_N_to_its_1_nearest_C_Å": [1.323, 1.323, 1.323], "mean_distance_from_P_to_its_4_nearest_Si_Å": [2.175, 2.18, 2.184]}, "charge_+1": {"direction": ["[1 0 0]", null, "[1 1 0]"], "change_in_formation_energy_meV": [193, 0, -255], "the_same_at_the_conduction_band_meV": [87, 0, -332], "mean_distance_from_N_to_its_1_nearest_C_Å": [1.393, 1.396, 1.396], "mean_distance_from_P_to_its_4_nearest_Si_Å": [2.179, 2.183, 2.187]}, "charge_0": {"direction": ["[0 1 0]", null, "[1 0 0]"], "change_in_formation_energy_meV": [102, 0, -348], "mean_distance_from_N_to_its_1_nearest_C_Å": [1.407, 1.407, 1.407], "mean_distance_from_P_to_its_4_nearest_Si_Å": [2.19, 2.193, 2.197]}, "(+2/+1)_above_the_valence_band_eV": [0.524, 0.606, 0.572], "(+1/0)_above_the_valence_band_eV": [0.832, 0.923, 0.83]}}, "run_times": ["HSE06 relaxation and search for lower states of the perfect supercell, in the DFT code (400 atoms): 40 s on one H200.", "HSE06 relaxation and search for lower states, in the DFT code, 3 runs (401 atoms): 44 to 48 s each on one H100.", "HSE06 relaxations and searches for lower states under strain of the perfect supercell, in the DFT code, 3 runs (400 atoms): 72 to 78 s each on one H200.", "HSE06 relaxations and searches for lower states under strain of the perfect supercell, in the DFT code, 2 runs (400 atoms): 73 to 140 s each on one H100.", "HSE06 relaxations and searches for lower states under strain, in the DFT code, 3 runs (401 atoms): 287 to 365 s each on one H100.", "DD-r²SCAN relaxation and search for lower states of the perfect supercell, in the DFT code (400 atoms): 55 s on one H200.", "DD-r²SCAN relaxation and search for lower states, in the DFT code, 3 runs (401 atoms): 50 to 65 s each on one H100.", "r²SCAN relaxation and search for lower states of the perfect supercell, in the DFT code (400 atoms): 135 s on 16 vCPUs (AMD EPYC).", "r²SCAN relaxation and search for lower states, in the DFT code, 3 runs (401 atoms): 337 to 492 s each on 16 vCPUs (AMD EPYC 9755, Intel Xeon 6975P-C)."]}